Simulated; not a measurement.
{"formula": "Fr2SnCl4", "space_group": "I4/mmm", "property": "orbital make-up of the electronic states", "method": {"name": "r²SCAN+rVV10, with Löwdin's projections of the states", "program": "our DFT code", "known_error": "In our tests on 61 crystals, our DFT code and VASP agreed within 0.05 eV on a centre and 1 point on a share nine times in ten, but another choice of orbitals often changes a share by 10 to 60% of itself, and typically moves a centre by 0.1 eV, or by 0.3 for an early metal's d and 0.7 for a metal's p."}, "notes": ["Our DFT code projects the states on free atoms' orbitals, made orthogonal by Löwdin's method, and our own script averages over energy, so counts and shares are approximate.", "A shell's centre is the mean energy of the middle 80% of its filled states, over all its element's atoms, and its marks are the means around their 10% and 90% points. Its count includes its share of the bonds, so a formally empty shell has one too.", "Energies are from the valence-band top, and states are counted down to −17 eV. A shell may have gaps between its marks, so its centre is a mean and needn't be a level. Weight in a distant band can pull a mark far out, and the centre too.", "The shares of the highest filled and the lowest empty state are means over any states that are degenerate with them. Those within 0.3 eV can differ, since a flatter band nearby can outweigh that state.", "The rest of the states lies in shells that aren't named, such as most elements' outer s, or in no orbital, as between the atoms. Most metals' empty p shells aren't projected on, so their neighbours' counts and shares take in part of that weight.", "These states are calculated without spin–orbit coupling, which would split Sn 5p.", "The remaining notes are on the crystal's structure and ground state.", "Nearly all the compounds of Fr from which the hull is built are copies of like elements' compounds, so a missing competing phase is likelier than usual.", "The gap of a halide in r²SCAN+rVV10 is typically 25 to 35% too narrow, by our tests.", "With spin–orbit coupling a gap in r²SCAN+rVV10 is usually too narrow, so it needn't be nearer the real one than the gap without."], "values": {"filled_shells": {"Sn 5s": {"electrons_per_atom": 1.9, "centre_eV": -5.64, "lower_mark_eV": -9.5, "upper_mark_eV": -1.0}, "Sn 5p": {"electrons_per_atom": 1.4, "centre_eV": null, "lower_mark_eV": null, "upper_mark_eV": -3.0}, "Cl 3p": {"electrons_per_atom": 5.6, "centre_eV": -3.64, "lower_mark_eV": -5.5, "upper_mark_eV": -2.8}}, "shares_within_0.3_eV_of_the_valence_band_top_percent": {"Cl 3p": 51, "Sn 5s": 40, "Sn 5p": 5, "the rest": 3}, "shares_within_0.3_eV_of_the_conduction_band_bottom_percent": {"Sn 5p": 78, "Cl 3p": 5, "Sn 5s": 1, "the rest": 16}, "shares_of_the_highest_filled_state_percent": {"Cl 3p": 55, "Sn 5s": 43, "the rest": 2}, "shares_of_the_lowest_empty_state_percent": {"Sn 5p": 79, "Cl 3p": 2, "the rest": 18}}, "structure": {"cell": {"a": 5.507, "c": 17.513}, "sites": [["Fr", "4e", 0, 0, 0.3587], ["Sn", "2a", 0, 0, 0], ["Cl", "4c", 0, 0.5, 0], ["Cl", "4e", 0, 0, 0.1607]], "relaxed_in": "r²SCAN+rVV10", "starting_structure": "a guess, made by putting other elements into another crystal's structure, with its cell estimated from like compounds, by learned potentials and a fit to DFT's volumes"}, "ground_state": {"method": "r²SCAN+rVV10", "program": "our DFT code", "energy_above_hull_meV_per_atom": 21, "magnetic_order": "none"}, "notes_on_the_results": {"notes": ["Part of Sn 5p lies far down, among the s bands, which pull its lower mark down to −16.2 eV, and can pull its centre too, which comes out at −6.71 eV, so neither is given as a value."]}, "run_times": {"this_property": ["Our DFT code, r²SCAN+rVV10 single point with density of states (7 atoms, 5×5×5 k-mesh, 11×11×11 k-mesh for the density of states): 23 s on 16 vCPUs (Intel Xeon)."]}}